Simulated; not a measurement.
{"formula": "NaRaBO3", "space_group": "C2/m", "property": "band gap", "method": {"name": "HSE06, without phonons or spin–orbit coupling, but for the values that name the coupling", "program": "dft", "known_error": "In our tests on crystals other than halides to which it gave 4 to 6 eV, HSE06 missed 14 measured band gaps by 0.4 eV on average, nearly always too narrow, and 28 edges of absorption by as much, either way."}, "notes": ["The change that spin–orbit coupling makes to the gap is from HSE06 made self-consistent with it.", "Coordinates of k are in the reciprocal axes of the conventional cell.", "The remaining notes are on the crystal's structure and ground state.", "Nearly all the compounds of Ra from which the hull is built are copies of like elements' compounds, so a missing competing phase is likelier than usual."], "structure": {"cell": {"a": 9.785, "b": 5.669, "c": 6.211, "beta": 97.1}, "sites": [["Na", "2a", 0, 0, 0], ["Na", "2c", 0, 0, 0.5], ["Ra", "4i", 0.3345, 0, 0.2536], ["B", "4i", 0.3313, 0, 0.7487], ["O", "4i", 0.1989, 0, 0.8077], ["O", "8j", 0.1022, 0.2888, 0.282]], "relaxed_in": "r²SCAN", "starting_structure": "a guess, made by putting other elements into another crystal's structure, with its cell estimated from like compounds, by learned potentials and a fit to DFT's volumes"}, "values": {"band_gap_eV": 5.24, "gap_type": "direct", "valence_top_at": "Γ", "conduction_bottom_at": "Γ", "least_direct_gap_eV": 5.24, "band_gap_with_spin_orbit_eV": 5.23, "gap_type_with_spin_orbit": "indirect, but nearly direct", "least_direct_gap_with_spin_orbit_eV": 5.25}, "ground_state": {"method": "r²SCAN", "program": "dft", "energy_above_hull_meV_per_atom": 0, "band_gap_eV": 4.25, "band_gap_with_spin_orbit_eV": 4.25, "magnetic_order": "none"}, "notes_on_the_results": {"notes": ["The valence bands are as high at a point near k = (0.11, 0.13, 0.07), to within 0.01 eV."]}, "run_times": {"this_property": ["HSE06 single point with band energies, 2 runs (12 atoms): 13 s (36 k-points, bands at 4 k-points) and 18 s (3×3×3 k-mesh, bands at 1 k-point) on 16 vCPUs.", "HSE06+SOC single point with band energies (12 atoms, 3×3×3 k-mesh, bands at 1 k-point): 5.2 min on 32 vCPUs (Intel Xeon).", "Together these used 2.9 vCPU-hours."]}}